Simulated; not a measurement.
{"property": "ideal tensile strength", "host": "NbN", "host_structure": "rock-salt", "load": "tension along [2 1 0]", "series": ["Ideal strengths of rock-salt NbN", "The ideal strength of rock-salt crystals in tension along [2 1 0]"], "definition": "The crystal is stretched along [2 1 0], which is z, with its atoms and the other five stresses relaxed. The x axis is along [0 0 1]. The ideal strength is the first peak of the true stress against the engineering strain, along a path that keeps the cell's periodicity and the symmetry that the load leaves. It is an upper bound for a crystal with no defects, and real ones usually fail far below it.", "method": "r²SCAN, PBEsol and RPBE each relaxed the crystal and followed its own path, in VASP 6.6.1 (a patched build), in a cell of 2 atoms with 6,859 k-points and Methfessel–Paxton smearing of 0.2 eV. All values are from plane waves to 600 eV and the PAW datasets Nb_sv_GW and N_GW_new. Stresses were corrected for the basis's Pulay stress. An optimiser of ours relaxed whatever the load's symmetry leaves free, until what was left should change the stress by about 1% or 0.02 GPa, though a point, even the peak, can be some 6% high where the crystal is about to give way. The highest point was then nudged, within that symmetry, and relaxed again more tightly. A fall of under 2% or 0.12 GPa isn't counted as a peak. The peak is the highest calculated point, so its strain can be off by half a step, and its stress can be about 2% low. The runs had no spin, and at the highest stress a start from parallel moments found no lower state. There is no spin–orbit coupling, zero-point motion or temperature.", "known_errors": "On the cases calculated so far, the main method missed its check against published measurements, most of them taken from abstracts or at second hand: the limit in tension should be at least the strength of the best whiskers, nanowires and sheets, and was 2.4 times that at the median of 31 axes. But it was over 10% below in 5, mostly fcc metals along [1 1 0], whose measurements are themselves doubtful. Over all, the order was right in 84% of the pairs whose measurements differ by over 30%. In a sample of cases, a finer k-mesh with less smearing moved most peaks by under 1%, but several metals' by up to 7%. Where a curve pauses, the mesh can also decide whether that pause counts as the first peak, and so change the value severalfold. Single points in a second code, our DFT code, on the same structures gave most peak stresses within 2%, and all over 1 GPa within 6%. A metal's first slope is less certain than its peak. ", "doubts": ["Some of these results are doubtful; see the notes after them."], "peak_stress_GPa": {"r2SCAN": 14.4, "PBEsol": 16.9, "RPBE": 14.4}, "agreement": "The methods span 2.5 GPa, or 16% of their mean size.", "strain_at_the_peak_percent": {"r2SCAN": 6.2, "PBEsol": 6.6, "RPBE": 6.6}, "how_the_path_ends": {"r2SCAN, PBEsol and RPBE": "The stress passes through a smooth peak."}, "earlier_instability": "Whether a distortion that the path forbids sets in earlier wasn't tested.", "peak_stress_over_modulus_under_this_load_r2SCAN": 0.049, "unstrained_crystal": {"space_group": "Fm-3m (225)", "conventional_cell_to_which_the_indices_refer": {"r2SCAN": {"a_ang": 4.411}, "PBEsol": {"a_ang": 4.381}, "RPBE": {"a_ang": 4.442}}, "modulus_under_this_load_from_the_elastic_constants_r2SCAN_GPa": 292, "the_same_from_a_parabola_through_the_path's_first_three_points_r2SCAN_GPa": 284, "structure_r2SCAN": {"cell_ang": [[2.206, -1.973, 0.986], [2.206, 0.986, 1.973], [0.0, -0.986, 2.959]], "atoms_ang": ["Nb 0.000 0.000 0.000", "N 2.206 -0.986 2.959"]}}, "path_r2SCAN": {"columns": ["strain_percent", "stress_GPa", "energy_meV_per_atom", "volume_change_percent", "strain_along_x_percent", "strain_along_y_percent", "the_Nb–N_bond_that_stretches_most_ang"], "rows": ["0.0 | 0.0 | 0.0 | 0.0 | 0.0 | 0.0 | 2.206", "1.0 | 2.92 | 1.0 | 0.3 | -0.1 | -0.6 | 2.214", "2.5 | 7.55 | 6.1 | 0.8 | -0.3 | -1.4 | 2.228", "3.8 | 10.6 | 13.7 | 1.2 | -0.4 | -2.0 | 2.24", "4.4 | 11.8 | 18.2 | 1.4 | -0.5 | -2.3 | 2.246", "5.0 | 12.9 | 23.2 | 1.5 | -0.6 | -2.7 | 2.251", "6.2 | 14.4 | 34.3 | 1.8 | -0.9 | -3.4 | 2.262", "6.9 | 14.0 | 40.1 | 1.8 | -1.0 | -3.8 | 2.264", "7.5 | 11.2 | 45.1 | 1.5 | -1.1 | -4.6 | 2.26"]}, "path_PBEsol_strain_percent_and_stress_GPa": "0.0 0.02; 1.0 3.13; 2.5 8.15; 5.0 14.3; 6.2 16.7; 6.6 16.9; 7.5 16.2", "path_RPBE_strain_percent_and_stress_GPa": "0.0 0.0; 1.0 2.76; 2.5 7.09; 5.0 12.3; 6.2 14.1; 6.6 14.4; 7.0 14.3; 7.3 14.1; 7.5 13.6", "at_the_highest_stress_r2SCAN": {"space_group": "C2/m (12)", "stresses_xx_yy_zz_yz_xz_xy_GPa_tension_positive": [0.0, 0.0, 14.4, 0.0, 0.0, 0.0], "bonds_in_the_cell_with_their_lengths_unstrained_and_here_ang": ["2 Nb–N: 2.21 to 2.26", "2 Nb–N: 2.21 to 2.22", "2 Nb–N: 2.21 to 2.19"], "structure": {"cell_ang": [[2.186, -1.906, 1.138], [2.186, 0.953, 2.051], [0.0, -0.953, 3.189]], "atoms_ang": ["Nb 0.000 0.000 0.000", "N 2.186 -0.953 3.189"]}}, "notes_on_the_results": {"doubts": ["In r²SCAN this structure is unstable, or nearly so, even with no load: its lowest phonon is 10.63i THz at q = (1, 0, 0), and its stiffness's least eigenvalue 65 GPa. So the values are those of a crystal that may distort only as far as its cell and symmetry allow."]}, "run_times": ["r²SCAN relaxation of the crystal, in VASP (2 atoms): 236 s on 16 vCPUs (AMD EPYC).", "r²SCAN relaxations along the path, in VASP, 2 runs (2 atoms): 1,045 to 1,503 s each on 16 vCPUs (AMD EPYC).", "r²SCAN single point at the peak, and a trial of moments, in VASP (2 atoms): 355 s on 16 vCPUs (Intel Xeon).", "r²SCAN phonons and stiffness of the unstrained crystal, in VASP (32 atoms): 1,717 s on 32 vCPUs (AMD EPYC).", "PBEsol relaxation of the crystal, in VASP (2 atoms): 28 s on 16 vCPUs (Intel Xeon).", "PBEsol relaxations along the path, in VASP (2 atoms): 769 s on 16 vCPUs (Intel Xeon).", "RPBE relaxation of the crystal, in VASP (2 atoms): 28 s on 16 vCPUs (AMD EPYC).", "RPBE relaxations along the path, in VASP (2 atoms): 1,254 s on 16 vCPUs (AMD EPYC)."]}